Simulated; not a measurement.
{"property": "ideal tensile strength", "host": "ZnO", "host_structure": "wurtzite", "load": "tension along [1 0 -1 0]", "series": ["Ideal strengths of wurtzite ZnO", "The ideal strength of wurtzite crystals in tension along [1 0 -1 0]"], "definition": "The crystal is stretched along [1 0 -1 0], which is z, with its atoms and the other five stresses relaxed. The x axis is along [-1 2 -1 0]. The ideal strength is the first peak of the true stress against the engineering strain, along a path that keeps the cell's periodicity and the symmetry that the load leaves. It is an upper bound for a crystal with no defects, and real ones usually fail far below it.", "method": "r²SCAN, PBEsol and RPBE each relaxed the crystal and followed its own path, in VASP 6.6.1 (a patched build), in a cell of 4 atoms with 3,000 k-points and Gaussian smearing of 0.1 eV. All values are from plane waves to 600 eV and the PAW datasets Zn_GW and O_GW_new. Stresses were corrected for the basis's Pulay stress. An optimiser of ours relaxed whatever the load's symmetry leaves free, until what was left should change the stress by about 1% or 0.02 GPa, though a point, even the peak, can be some 6% high where the crystal is about to give way. The highest point was then nudged, within that symmetry, and relaxed again more tightly. A fall of under 2% or 0.03 GPa isn't counted as a peak. The peak is the highest calculated point, so its strain can be off by half a step, and its stress can be about 2% low. HSE06 is a single point at r²SCAN's peak, on 144 k-points. Its stress is the slope of its energy along that path, with r²SCAN's change to the finer mesh added, so it only estimates its own peak. The runs had no spin. r²SCAN's path was tested near its highest stress, and further back if it was unstable there. The test took the phonons by finite displacements (Phonopy), at the 8 wavevectors of a supercell of 32 atoms with 64 k-points, and long waves in every direction from the elastic constants under that stress. It misses instabilities at other wavevectors, and any that has healed by that strain. Wavevectors are in the conventional cell's reciprocal vectors. Gaps are those on the k-mesh. There is no spin–orbit coupling, zero-point motion or temperature.", "known_errors": "On the cases calculated so far, the main method missed its check against published measurements, most of them taken from abstracts or at second hand: the limit in tension should be at least the strength of the best whiskers, nanowires and sheets, and was 2.4 times that at the median of 31 axes. But it was over 10% below in 5, mostly fcc metals along [1 1 0], whose measurements are themselves doubtful. Over all, the order was right in 84% of the pairs whose measurements differ by over 30%. In a sample of cases, a finer k-mesh with less smearing moved most peaks by under 1%, but several metals' by up to 7%. Where a curve pauses, the mesh can also decide whether that pause counts as the first peak, and so change the value severalfold. Single points in a second code, our DFT code, on the same structures gave most peak stresses within 2%, and all over 1 GPa within 6%. Where PBEsol's peak was estimated in the same way as HSE06's, as a test, it missed that functional's own by 1% at the median, but by over 10% in a few cases.", "peak_stress_GPa": {"r2SCAN": 17.9, "PBEsol": 18.4, "RPBE": 19.4, "HSE06": 20.2}, "agreement": "The methods span 2.3 GPa, or 12% of their mean size.", "strain_at_the_peak_percent": {"r2SCAN": 14.5, "PBEsol": 15.0, "RPBE": 18.1}, "how_the_path_ends": {"r2SCAN, PBEsol and RPBE": "The stress passes through a smooth peak."}, "earlier_instability": "In r²SCAN no tested phonon or long wave is clearly unstable at a strain of 13.8%, where the stress is 98% of its highest.", "peak_stress_over_modulus_under_this_load_r2SCAN": 0.148, "unstrained_crystal": {"space_group": "P6_3mc (186)", "conventional_cell_to_which_the_indices_refer": {"r2SCAN": {"a_ang": 3.24, "c_ang": 5.217, "gamma": 120.0}, "PBEsol": {"a_ang": 3.231, "c_ang": 5.217, "gamma": 120.0}, "RPBE": {"a_ang": 3.32, "c_ang": 5.356, "gamma": 120.0}}, "modulus_under_this_load_from_the_elastic_constants_r2SCAN_GPa": 121, "the_same_from_a_parabola_through_the_path's_first_three_points_r2SCAN_GPa": 122, "structure_r2SCAN": {"cell_ang": [[-1.62, 0.0, 2.806], [3.24, 0.0, 0.0], [0.0, 5.217, 0.0]], "atoms_ang": ["Zn 1.620 -0.008 0.935", "Zn 0.000 2.601 1.871", "O 1.620 1.974 0.935", "O 0.000 4.583 1.871"]}}, "path_r2SCAN": {"columns": ["strain_percent", "stress_GPa", "energy_meV_per_atom", "volume_change_percent", "strain_along_x_percent", "strain_along_y_percent", "the_Zn–O_bond_that_stretches_most_ang", "gap_eV"], "rows": ["0.0 | -0.01 | 0.0 | 0.0 | 0.0 | 0.0 | 1.973 | 1.23", "1.0 | 1.23 | 0.5 | 0.3 | -0.5 | -0.3 | 1.975 | 1.22", "2.5 | 3.11 | 2.9 | 0.6 | -1.1 | -0.7 | 1.978 | 1.19", "5.0 | 6.37 | 11.5 | 1.1 | -2.1 | -1.6 | 1.985 | 1.15", "7.5 | 9.76 | 25.8 | 1.5 | -3.0 | -2.7 | 1.995 | 1.1", "10.0 | 13.2 | 45.8 | 1.8 | -3.6 | -4.0 | 2.007 | 1.05", "12.5 | 16.4 | 71.0 | 1.8 | -4.0 | -5.7 | 2.021 | 1.0", "13.8 | 17.6 | 85.3 | 1.6 | -4.1 | -6.9 | 2.027 | 0.98", "14.5 | 17.9 | 94.0 | 1.3 | -3.9 | -8.0 | 2.031 | 0.99", "15.0 | 17.7 | 99.9 | 0.7 | -3.4 | -9.4 | 2.033 | 1.01"]}, "tests_of_stability_r2SCAN": {"columns": ["strain_percent", "lowest_phonon", "stiffness_of_the_softest_long_wave_GPa"], "rows": ["13.8 | 2.16 THz at q = (0, 0, 0.5) | 14.4"]}, "path_PBEsol_strain_percent_and_stress_GPa": "0.0 0.0; 1.0 1.17; 2.5 2.99; 5.0 6.16; 7.5 9.52; 10.0 12.9; 12.5 16.1; 15.0 18.4; 15.6 18.2; 16.2 10.1; 17.5 11.0", "path_RPBE_strain_percent_and_stress_GPa": "0.0 -0.01; 1.0 1.18; 2.5 2.97; 5.0 6.09; 7.5 9.18; 10.0 12.2; 12.5 15.0; 15.0 17.5; 17.5 19.4; 18.1 19.4; 18.4 19.2; 20.0 10.6", "at_the_highest_stress_r2SCAN": {"space_group": "Cmc2_1 (36)", "stresses_xx_yy_zz_yz_xz_xy_GPa_tension_positive": [-0.02, -0.02, 17.9, 0.0, 0.0, 0.0], "bonds_in_the_cell_with_their_lengths_unstrained_and_here_ang": ["2 Zn–O: 1.97 to 2.03", "4 Zn–O: 1.97 to 2.02", "2 Zn–O: 1.98 to 2.01"], "structure": {"cell_ang": [[-1.557, 0.0, 3.213], [3.114, 0.0, 0.0], [0.0, 4.801, 0.0]], "atoms_ang": ["Zn 1.557 -0.101 1.012", "Zn 0.000 2.299 2.200", "O 1.557 1.912 0.981", "O 0.000 4.312 2.232"]}}, "gaps_there_on_HSE06's_mesh_eV": {"HSE06": 2.17, "r2SCAN": 0.99}, "run_times": ["r²SCAN relaxation of the crystal, in VASP (4 atoms): 609 s on 16 vCPUs (AMD EPYC).", "r²SCAN relaxations along the path, in VASP, 3 runs (4 atoms): 1,369 to 1,500 s each on 16 vCPUs (AMD EPYC, Intel Xeon).", "HSE06 single point at the peak, in VASP (4 atoms): 634 s on 32 vCPUs (AMD EPYC).", "r²SCAN single point at the peak, in VASP (4 atoms): 24 s on 16 vCPUs (Intel Xeon).", "r²SCAN phonons and stiffness of the unstrained crystal, in VASP (32 atoms): 4,024 s on 32 vCPUs (AMD EPYC).", "r²SCAN phonons and stiffness of the strained crystal, in VASP (32 atoms): 5,034 s on 32 vCPUs (AMD EPYC).", "PBEsol relaxation of the crystal, in VASP (4 atoms): 155 s on 16 vCPUs (AMD EPYC).", "PBEsol relaxations along the path, in VASP, 2 runs (4 atoms): 371 to 1,281 s each on 16 vCPUs (AMD EPYC, Intel Xeon).", "RPBE relaxation of the crystal, in VASP (4 atoms): 67 s on 16 vCPUs (Intel Xeon).", "RPBE relaxations along the path, in VASP, 2 runs (4 atoms): 166 to 1,392 s each on 16 vCPUs (AMD EPYC, Intel Xeon)."]}